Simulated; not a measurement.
{"property": "how strain changes a point defect's energies", "host": "wurtzite AlN", "formula": "AlN", "defect": "Si on a site of Al paired with Si on a site of Al", "symbol": "Si_Al–Si_Al", "method": "Plane-wave PAW DFT, in a supercell of 160 sites with one k-point away from Γ, Gaussian smearing of 0.01 eV and no symmetry, at 0 K and without vibrations, dispersion or spin–orbit coupling. Each charge starts from its own lowest site, structure and spin, which a search of many sites, rebonded shapes and random moves had found in r²SCAN and HSE06, without strain and with an older build. HSE06 relaxed the atoms to 0.005 eV/Å without strain, and to 0.01 at each strain of the series. DD-r²SCAN and r²SCAN each moved the atoms again, without strain. Each method has its own lattice and elastic constants, and its cutoff's middle is 510 eV in HSE06, 570 eV in DD-r²SCAN and 570 eV in r²SCAN. DD-r²SCAN is a dielectric-dependent global hybrid on r²SCAN, whose 23.6% of exact exchange is the inverse of r²SCAN's optical permittivity. G₀W₀ gives only the slope of the host's gap, on r²SCAN's orbitals and lattice and among 6×6×2 k-points, and warned that its gap or screening isn't converged. Each relaxed cell was searched for lower electronic states. A strained one starts from the unstrained structure and magnetic order, so another form may come lower under strain. Dipoles come from the stress less the perfect supercell's, averaged over the defect's own symmetry. Charged formation energies have Kumagai and Oba's correction, with r²SCAN's static permittivity and its slope in the strain. Their dipoles take the band edge's own slope, in place of the program's estimated offset.", "known_error": "Against measurements, and as a share of their mean size, HSE06 missed the volumes of 12 dopants in Si, Ge, GaAs and diamond by 20% on average, the pressure shifts of 16 levels in Si, Ge, GaAs and InP by 19%, and the traceless dipoles of 6 defects in Si and diamond by 26%, with every clear sign right. Most of those levels' shifts are largely the band's own. No other host was checked, and so no oxide or nitride.", "definitions": "Strain and stress are positive in tension. The conventional cell's a lies along x and its b in the plane of x and y, and tensors are listed as xx, yy, zz, yz, xz and xy. The elastic dipole is minus the formation energy's slope in the strain, with the atoms' chemical potentials fixed. The relaxation volume is that energy's slope in the pressure, where 1 Å³ is 6.24 meV/GPa. It's the crystal's change of volume at a fixed number of sites. An atom's listed neighbours are only its nearest, and may leave out bonds that are over about a tenth longer. A charged defect's values depend on where its electrons go, and have the Fermi level tied to the valence band's top unless they name the conduction band. Where a strain splits either edge, dipoles and slopes take its mean, while the series takes the highest valence state and the lowest conduction one. Under biaxial strain the crystal is a film on the named plane with a free face, and under uniaxial stress a bar along the named direction with free sides, both by linear elasticity. Slopes are for the printed orientation under each equivalent plane or direction. The series takes at each sign the one that lowers the energy most, as if the defect could turn. Each charge is oriented and turned by itself, so the difference of two charges' printed slopes needn't be a level's. The values hold only for the printed form and its copies under the host's symmetry. Any form on an unlike site or along an unlike bond (basal instead of along c, or the reverse) wasn't strained, though it can lie close in energy and have slopes of the other sign.", "notes": ["At the charge +2: In the search this pair lay above its separated parts at every Fermi level, so it isn't bound, and would last only while they can't move."], "host_crystal": {"space_group": "P6_3mc", "a_b_c_Å": {"HSE06": [3.105, 3.105, 4.968], "DD-r²SCAN": [3.094, 3.094, 4.951], "r²SCAN": [3.107, 3.107, 4.979]}, "volume_per_atom_Å3": {"HSE06": 10.37, "DD-r²SCAN": 10.26, "r²SCAN": 10.41}, "bulk_modulus_GPa": {"HSE06": 212, "DD-r²SCAN": 220, "r²SCAN": 210}, "elastic_constants_in_HSE06_GPa": {"C11": 406, "C12": 140, "C13": 110, "C33": 381, "C44": 123, "C66": 133}, "band_gap_eV": {"HSE06": 5.62, "DD-r²SCAN": 6.79, "r²SCAN": 4.91}, "gap_under_pressure_meV_per_GPa": {"HSE06": 43.7, "DD-r²SCAN": 43.8, "r²SCAN": 42.1, "G₀W₀": 47.5}, "dipole_to_add_per_unit_charge_for_the_conduction_band_in_HSE06_eV": [12.2, 12.2, 4.4, 0.0, 0.0, 0.0]}, "states": [{"charge": 2, "net_spin_μB": 0, "structure_in_HSE06": {"point_group_within_0.1_Å": "m", "in_words": "One Si has 4 N at 1.76 to 1.83 Å, and lies on a site of Al, which in the perfect crystal has 4 neighbours at a mean 1.89 Å. One Si has 4 N at 1.76 to 1.82 Å, and lies on a site of Al, which in the perfect crystal has 4 neighbours at a mean 1.89 Å.", "nearest_atoms_Å": ["Si -0.77 -0.45 -1.24", "Si 0.77 0.45 1.24", "N -0.79 -2.13 -1.77", "N 0.67 0.39 -1.81", "N 2.21 -0.40 0.69", "N 0.76 2.12 0.69", "N -2.24 0.38 -1.77", "N 0.74 0.43 3.01", "N -0.70 -0.40 0.59"]}, "Bader_charges_and_volumes_in_HSE06": "Si +3.13 e and 3.4 Å³; Si +3.13 e and 3.4 Å³; the perfect host's Al +2.48 e and 3.7 Å³; the perfect host's N -2.48 e and 17.0 Å³", "elastic_dipole_eV": {"HSE06": [-15.4, -15.4, 3.8, -0.3, -0.5, 0.1], "DD-r²SCAN": [-15.9, -16.0, 3.8, -0.3, -0.5, 0.1], "r²SCAN": [-14.9, -14.9, 4.5, -0.3, -0.4, 0.1]}, "relaxation_volume_Å3": {"HSE06": -6.2, "DD-r²SCAN": -6.2, "r²SCAN": -5.8}, "relaxation_volume_with_the_Fermi_level_at_the_conduction_band_Å3": {"HSE06": 7.8, "DD-r²SCAN": 7.9, "r²SCAN": 7.7}, "slopes_of_the_formation_energy": {"meV_per_%_of_biaxial_strain": {"(0 0 1)": {"HSE06": 330, "DD-r²SCAN": 340, "r²SCAN": 323}}, "meV_per_%_of_strain_under_uniaxial_stress": {"[1 0 0], [1 1 0]": {"HSE06": 117, "DD-r²SCAN": 121, "r²SCAN": 115}, "[0 1 0]": {"HSE06": 118, "DD-r²SCAN": 122, "r²SCAN": 116}}}}, {"charge": 0, "net_spin_μB": 0, "structure_in_HSE06": {"point_group_within_0.1_Å": "m", "in_words": "One Si has 4 N at 1.71 to 1.79 Å, and lies on a site of Al, which in the perfect crystal has 4 neighbours at a mean 1.89 Å. One Si has 3 N at 1.78 to 1.79 Å and 2 Al at 2.40 to 2.41 Å, and lies 0.76 Å from a site of Al, which in the perfect crystal has 4 neighbours at a mean 1.89 Å.", "nearest_atoms_Å": ["Si -1.10 -0.63 -1.33", "Si 1.10 0.63 1.33", "N -1.20 -0.69 0.37", "N 0.39 2.02 0.47", "N -1.08 -2.32 -1.95", "N 0.35 0.20 -1.96", "N 1.95 -0.68 0.47", "N 0.48 0.28 2.98", "N -2.56 0.22 -1.95", "Al 2.09 2.83 1.17", "Al 3.49 0.40 1.17"]}, "Bader_charges_and_volumes_in_HSE06": "Si +3.13 e and 3.4 Å³; Si +1.65 e and 8.4 Å³", "elastic_dipole_eV": {"HSE06": [1.0, -2.8, 3.9, 2.0, 3.5, 3.3], "DD-r²SCAN": [1.1, -3.0, 4.1, 2.2, 3.7, 3.5], "r²SCAN": [1.3, -2.6, 4.2, 2.1, 3.6, 3.4]}, "relaxation_volume_Å3": {"HSE06": 0.7, "DD-r²SCAN": 0.7, "r²SCAN": 0.9}, "slopes_of_the_formation_energy": {"meV_per_%_of_biaxial_strain": {"(0 0 1)": {"HSE06": 40, "DD-r²SCAN": 42, "r²SCAN": 37}}, "meV_per_%_of_strain_under_uniaxial_stress": {"[1 0 0], [1 1 0]": {"HSE06": -10, "DD-r²SCAN": -11, "r²SCAN": -12}, "[0 1 0]": {"HSE06": 63, "DD-r²SCAN": 67, "r²SCAN": 63}}}}], "levels": [{"transition": "(+2/0)", "above_the_valence_band_eV": {"HSE06": 4.83, "DD-r²SCAN": 5.44, "r²SCAN": 4.24}, "growth_of_its_distance_from_the_valence_band_meV_per_GPa": {"HSE06": 21, "DD-r²SCAN": 21, "r²SCAN": 21}, "growth_of_its_distance_from_the_conduction_band_meV_per_GPa": {"HSE06": 22, "DD-r²SCAN": 22, "r²SCAN": 21}}], "agreement_of_the_methods": "Each of the defect's volumes and slopes has 3 methods. Of the 11 that aren't close to zero, they agree on every sign, and their range is a median 5% of the largest size. They agree on the order of the charges' volumes.", "series_in_HSE06": {"hydrostatic_pressure": {"volume_change_%": [-1.5, 0.0, 1.5], "pressure_GPa": [3.27, 0.0, -3.08], "band_gap_eV": [5.761, 5.623, 5.485], "charge_+2": {"change_in_formation_energy_meV": [-122, 0, 121], "the_same_at_the_conduction_band_meV": [155, 0, -155], "mean_distance_from_Si_to_its_4_nearest_N_Å": [1.772, 1.778, 1.786]}, "charge_0": {"change_in_formation_energy_meV": [12, 0, -16], "mean_distance_from_Si_to_its_4_nearest_N_Å": [1.765, 1.772, 1.778], "mean_distance_from_Si_to_its_3_nearest_N_Å": [1.779, 1.787, 1.794]}, "(+2/0)_above_the_valence_band_eV": [4.895, 4.828, 4.76]}, "biaxial_strain_on_(0 0 1)": {"strain_%": [-2.0, -1.0, 0.0, 1.0, 2.0], "stress_GPa": [-10.51, -5.05, 0.0, 4.65, 8.92], "volume_change_per_unit_strain": 1.42, "band_gap_eV": [6.014, 5.84, 5.623, 5.405, 5.189], "rise_of_the_valence_top_beyond_its_mean_slope_meV": [28, -2, 0, -4, -15], "charge_+2": {"change_in_formation_energy_meV": [-609, -335, 0, 319, 620], "the_same_at_the_conduction_band_meV": [174, 99, 0, -117, -247], "mean_distance_from_Si_to_its_4_nearest_N_Å": [1.765, 1.772, 1.778, 1.785, 1.792]}, "charge_0": {"change_in_formation_energy_meV": [-118, -49, 0, 31, 44], "mean_distance_from_Si_to_its_4_nearest_N_Å": [1.758, 1.764, 1.772, 1.779, 1.787], "mean_distance_from_Si_to_its_3_nearest_N_Å": [1.778, 1.782, 1.787, 1.791, 1.797]}, "(+2/0)_above_the_valence_band_eV": [5.074, 4.972, 4.828, 4.684, 4.541]}, "uniaxial_stress_along_[1 0 0]_unless_another_is_named": {"strain_%": [-1.0, 0.0, 1.0], "stress_GPa": [-3.53, 0.0, 3.35], "volume_change_per_unit_strain": 0.51, "band_gap_eV": [5.698, 5.623, 5.544], "charge_+2": {"direction": ["[0 1 0]", null, "[1 0 0]"], "change_in_formation_energy_meV": [-118, 0, 115], "the_same_at_the_conduction_band_meV": [33, 0, -43], "mean_distance_from_Si_to_its_4_nearest_N_Å": [1.776, 1.778, 1.781]}, "charge_0": {"direction": ["[0 1 0]", null, "[1 0 0]"], "change_in_formation_energy_meV": [-64, 0, -13], "mean_distance_from_Si_to_its_4_nearest_N_Å": [1.769, 1.772, 1.774], "mean_distance_from_Si_to_its_3_nearest_N_Å": [1.782, 1.787, 1.787]}, "(+2/0)_above_the_valence_band_eV": [4.855, 4.828, 4.765]}}, "run_times": ["HSE06 relaxation and search for lower states of the perfect supercell, in the DFT code (160 atoms): 27 s on one H200.", "HSE06 relaxation and search for lower states, in the DFT code, 2 runs (160 atoms): 24 s each on one H100.", "HSE06 relaxations and searches for lower states under strain of the perfect supercell, in the DFT code, 3 runs (160 atoms): 37 to 61 s each on one H200.", "HSE06 relaxations and searches for lower states under strain of the perfect supercell, in the DFT code (160 atoms): 39 s on one H100.", "HSE06 relaxations and searches for lower states under strain, in the DFT code, 2 runs (160 atoms): 126 to 128 s each on one H100.", "DD-r²SCAN relaxation and search for lower states of the perfect supercell, in the DFT code (160 atoms): 27 s on one H200.", "DD-r²SCAN relaxation and search for lower states, in the DFT code, 2 runs (160 atoms): 31 to 34 s each on one H100.", "r²SCAN relaxation and search for lower states of the perfect supercell, in the DFT code (160 atoms): 79 s on 8 vCPUs (AMD EPYC).", "r²SCAN relaxation and search for lower states, in the DFT code, 2 runs (160 atoms): 92 to 100 s each on 8 vCPUs (AMD EPYC)."]}